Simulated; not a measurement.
{"property": "segregation of a dopant, solute or vacancy to a planar fault", "host": "SiC", "host_structure": "4H", "fault": "quadruple Shockley stacking fault (4,4) on (0 0 0 1)", "guest": "Al on a site of Si, at a charge of −1", "series": ["Guests on sites of Si at the quadruple Shockley stacking fault (4,4) on (0 0 0 1) in 4H-SiC"], "definition": "A segregation energy is that of the cell with the guest at a site, less that with it at the reference, 14.2 Å from the fault's middle. A negative one means that the fault binds the guest. The fault's numbers are Zhdanov's, counted towards the Si face. The cell has a uniform background of opposite charge, and no free carriers. The record is for this charge alone, which needn't be the stable one. The fault is polar: in r²SCAN an electron's potential energy steps by −0.251 eV across it, as the height rises towards the cation face. So a negative guest lies 0.251 eV higher anywhere below the fault, until free carriers screen the step. Its energies are shifted to count from the crystal on the other side, with the repeated cell's own field taken out. Every method takes r²SCAN's step, so they agree more than they otherwise would. The perfect crystal has two unlike sites, and the reference is the lower, which is hexagonal. Far from the fault the cubic one lies 0.008 eV higher in r²SCAN, and that much of such a site's energy isn't the fault's doing.", "method": "r²SCAN in VASP 6.6.1, with plane waves and PAW, in a fixed periodic cell of 288 sites, in which the faults lie 30 Å apart and the guest 10.7 Å from its images. The learned potential PET-MAD, which knows no charge, relaxed 24 starts, with the guest or its neighbours pushed off each site. r²SCAN relaxed every atom, from each ideal site, shaken and without symmetry. It took the PAW files C, Si and Al, and our own optimiser moved the atoms. Any Bader charges are critic2's, on VASP's grid, and any moments are within the PAW spheres. The plane waves had a cutoff of 500 eV, with Gaussian smearing of 0.01 eV, and energies are taken to zero width. The k-mesh was 2×2×1, shifted off Γ. Each final structure was run with and without spin, unless it had closed shells and a gap of over 0.4 eV, and the lower state kept. HSE06 and PBEsol repeated the main sites as single points on r²SCAN's structures, at 500 and 500 eV. The structures were scaled by 1.001 for PBEsol, which brings the pure host to that functional's own volume. HSE06 began from r²SCAN's spin, at the one k-point (¼, ¼, ¼) and with a coarser grid for the orbitals, and its energies add r²SCAN's change from those to its own mesh and grid. There is no spin–orbit coupling, and no vibration or temperature. Neighbours are listed out to 2.30 Å, or to 1.22 times the nearest one's distance if that is more. The clean fault's and the perfect crystal's values are from smaller cells, with their own meshes and cutoffs. VASP's warning BRMIX is harmless where it comes from starting a charged cell with neutral atoms' densities.", "known_errors": "No segregation energy has been checked against a measurement. Wider or longer cells moved ten guests' energies by 0.003 eV (3%) on average, and at most by 0.019. A search with about three times the starts, and harder shakes, changed one of 32 cases drawn at random by over 0.01 eV: an interstitial H, by 0.08. None of those guests had a lone pair. Any checks and tests that are quoted were made in another program, our DFT code, on like cells. On 33 cases in semiconductors, the two programs' segregation energies differed on average by 0.005 eV (2%) in r²SCAN and 0.004 (2%) in HSE06, and at most by 0.04 of 1.5 eV.", "segregation_energy_on_the_site_nearest_the_fault's_middle_eV": {"r2SCAN": 0.131, "HSE06": 0.13, "PBEsol": 0.131}, "agreement": "The methods agree on the sign. They span 0.001, or 1% of their mean size.", "sites": [{"height_ang": -0.95, "segregation_energy_eV": {"r2SCAN": 0.131, "HSE06": 0.13, "PBEsol": 0.131}, "r2SCAN": {"without_the_guest": {"stacking": "hexagonal", "neighbours_ang": "3 C at 1.885, 1 C at 1.893"}, "neighbours_ang": "3 C at 1.972, 1 C at 1.981", "move_off_the_site_ang": 0.0, "bader_charge_e": 2.3, "gap_on_a_mesh_that_misses_the_band_edges_eV": 2.25}}, {"height_ang": 1.57, "segregation_energy_eV": {"r2SCAN": 0.143, "HSE06": 0.147, "PBEsol": 0.151}, "r2SCAN": {"without_the_guest": {"stacking": "cubic", "neighbours_ang": "4 C at 1.884"}, "neighbours_ang": "3 C at 1.972, 1 C at 1.982", "move_off_the_site_ang": 0.01, "bader_charge_e": 2.3, "gap_on_a_mesh_that_misses_the_band_edges_eV": 2.31}}, {"height_ang": -3.46, "segregation_energy_eV": {"r2SCAN": 0.197}, "r2SCAN": {"without_the_guest": {"stacking": "cubic", "neighbours_ang": "4 C at 1.884"}, "neighbours_ang": "3 C at 1.970, 1 C at 1.979", "move_off_the_site_ang": 0.0, "bader_charge_e": 2.3, "gap_on_a_mesh_that_misses_the_band_edges_eV": 2.16}}, {"height_ang": 4.09, "segregation_energy_eV": {"r2SCAN": 0.139}, "r2SCAN": {"without_the_guest": {"stacking": "cubic", "neighbours_ang": "3 C at 1.883, 1 C at 1.888"}, "neighbours_ang": "3 C at 1.970, 1 C at 1.979", "move_off_the_site_ang": 0.0, "bader_charge_e": 2.3, "gap_on_a_mesh_that_misses_the_band_edges_eV": 2.24}}, {"height_ang": -13.53, "segregation_energy_eV": {"r2SCAN": 0.259}, "r2SCAN": {"without_the_guest": {"stacking": "cubic", "neighbours_ang": "4 C at 1.884"}, "neighbours_ang": "3 C at 1.972, 1 C at 1.982", "move_off_the_site_ang": 0.01, "bader_charge_e": 2.3, "gap_on_a_mesh_that_misses_the_band_edges_eV": 2.08}}, {"height_ang": 14.15, "role": "the reference", "stands_at_eV": 0.0, "r2SCAN": {"without_the_guest": {"stacking": "hexagonal", "neighbours_ang": "3 C at 1.885, 1 C at 1.892"}, "neighbours_ang": "3 C at 1.972, 1 C at 1.980", "move_off_the_site_ang": 0.0, "bader_charge_e": 2.3, "gap_on_a_mesh_that_misses_the_band_edges_eV": 2.12}}], "clean_fault_r2SCAN": {"energy_mJ_per_m2": -4.2, "expansion_along_the_normal_ang": -0.015, "volume_for_each_site_ang3": 10.31}, "perfect_crystal_r2SCAN": {"space_group": "P6_3mc (186)", "unstrained_cell_to_which_the_indices_refer": {"a_ang": 3.076, "b_ang": 3.076, "c_ang": 10.071, "alpha": 90.0, "beta": 90.0, "gamma": 120.0}, "bulk_modulus_at_fixed_shape_and_sites_GPa": 228, "unstrained_gap_on_its_own_denser_mesh_eV": 2.61}, "structures_r2SCAN": {"about": "The atoms are those nearest the guest, in Å from it, with z along the fault's normal.", "cell_ang": [[9.228, -5.328, 0.0], [0.0, 10.655, 0.0], [0.0, 0.0, 30.199]], "at_a_height_of_-0.95_ang": ["Al 0.000 0.000 0.000", "C -1.609 -0.929 -0.662", "C 0.000 1.857 -0.662", "C 1.609 -0.929 -0.662", "C 0.000 0.000 1.981", "Si 1.524 2.671 -0.013", "Si 3.075 -0.016 -0.013", "Si -1.551 -2.655 -0.013", "Si 1.551 -2.655 -0.013", "Si -3.075 -0.016 -0.013", "Si -1.524 2.671 -0.013", "Si 0.000 1.763 2.521", "Si -1.527 -0.882 2.521", "Si 1.527 -0.882 2.521", "Si -1.548 -0.894 -2.508", "Si 0.000 1.788 -2.508", "Si 1.549 -0.894 -2.508"], "at_the_reference": ["Al 0.000 0.000 0.000", "C -1.608 -0.929 -0.662", "C 1.608 -0.929 -0.662", "C 0.000 1.857 -0.662", "C 0.000 0.000 1.980", "Si 1.524 2.671 -0.014", "Si 3.075 -0.016 -0.014", "Si -1.527 -0.882 2.519", "Si -1.551 -2.655 -0.014", "Si 1.527 -0.881 2.519", "Si 1.550 -2.655 -0.014", "Si -3.075 -0.016 -0.014", "Si 0.000 1.763 2.519", "Si -1.524 2.670 -0.014", "Si 1.548 -0.894 -2.507", "Si 0.000 1.788 -2.507", "Si -1.549 -0.894 -2.507"]}, "run_times": ["r²SCAN relaxation of the perfect crystal, in VASP (8 atoms): 614 s on 16 vCPUs (AMD EPYC).", "r²SCAN relaxation of a fault, with single points of it and of the perfect crystal, in VASP, 2 runs (24 to 48 atoms): 314 to 863 s each on 32 vCPUs (AMD EPYC).", "a search of a guest's sites and forms on the learned potential PET-MAD (288 atoms): 152 s on 16 vCPUs (AMD EPYC).", "r²SCAN runs of the wide cell without a guest, in VASP, 2 runs (288 atoms): 848 to 7,071 s each on 32 vCPUs (AMD EPYC).", "r²SCAN relaxation and single point of a guest at one site, in VASP, 6 runs (288 atoms): 4,097 to 5,481 s each on 32 vCPUs (AMD EPYC, Intel Xeon).", "HSE06 single points on r²SCAN's structures, in VASP, 3 runs (288 atoms): 2,077 to 2,910 s each on 32 vCPUs (AMD EPYC).", "PBEsol search for the perfect crystal's volume, in VASP (8 atoms): 41 s on 16 vCPUs (AMD EPYC).", "PBEsol single points on r²SCAN's structures, in VASP, 3 runs (288 atoms): 367 to 456 s each on 32 vCPUs (AMD EPYC)."]}